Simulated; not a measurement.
{"reaction": "SnCl4 + N2H4 → Sn(NH2NH)Cl3 + HCl", "what": "Protolysis in the gas: the NH2NH of N2H4 takes the place of Cl on Sn, and that leaves with its H.", "about": "One reaction of two uncharged molecules in the gas. The first is a precursor for atomic layer or chemical vapour deposition, a fragment of one or the product of its earlier exchanges, and the other a co-reactant, etchant, by-product or radical that it may meet. Such reactions run where doses overlap, and are only analogues of those on a surface. The reaction was listed by rule, so the same pair may react faster in another way, and its molecules may never have been made. Each is taken as a monomer, though some, such as BH3 and many of Al's, dimerise. Formulas show which atoms are joined, and no multiple bonds.", "method": {"program": "PySCF 2.15.1, in Gaussian basis sets with density fitting. Elements beyond Kr have scalar-relativistic core potentials, and lighter ones no relativity.", "search": "The learned potential OrbMol-v2 searched each molecule's shapes, conformers and spins. It sought the path from random guesses with the bonds half made, and by drawing the free molecules together, and followed each saddle down on both sides. Isomers of one complex are taken to interconvert freely.", "structures": "The lowest few forms of each molecule and the lowest path's saddles were relaxed in ωB97X-D3(BJ), in def2-TZVP with def2-SVP on C and H. So were that path's intermediates, and the reactants' complex and the deepest one where the potential binds them by over 34 kJ/mol, in one whole spin. That functional also gave the harmonic vibrations (by finite differences), the dipoles, the Mayer bond orders and the Hirshfeld charges, whose free atoms are spherical, spin-restricted Hartree–Fock ones.", "energies": "Single points on those structures in def2-TZVPD, with no counterpoise correction. ωB97M-V is the main method, and each molecule has the spin that is lowest in it. Open shells are unrestricted, and so is a singlet saddle, pair's complex or molecule with a partly filled d shell, where ωB97X-D3(BJ) finds that lower. Those states were tested for stability only in that functional, from which the others start. The d⁰ molecules of Cr, Ru and Os were tested too, unless a doubt says otherwise, but are taken as open shells only where all four functionals prefer that by 8 kJ/mol or more, since exact exchange favours it. Other singlet molecules are restricted and untested. r²SCAN has no exact exchange, and usually puts barriers too low. Spin–orbit coupling is left out, but for the levels of free O, OH and halogen atoms, which are from separate first-order PBE0 runs in our DFT code.", "CCSD(T)": "On restricted Hartree–Fock orbitals with a frozen core, in def2-TZVPP, plus MP2's change on going to def2-QZVPP. It isn't extrapolated to a complete basis. Transition metals' outer s and p shells, and the d shells of Ga to Br and In to I, are correlated in these valence bases with no counterpoise correction, which overbinds their saddles and complexes (by up to 26 kJ/mol, or 39%, in a few tests in MP2).", "thermal_terms": "Ideal gases at 1 bar, of rigid rotors with unscaled harmonic vibrations, each in one conformer. The entropy of modes under about 100 cm⁻¹ is damped by Grimme's formula. All the methods share these terms.", "rates": "Transition-state theory from the free reactants over each saddle, with Eckart's tunnelling. That is in series with their meeting, as hard spheres 5 Å across, and with the products' parting, by detailed balance with such a meeting (or for a single product, with its falling apart at kT/h). They're forward rates, in the limit of high pressure, with any complex in a steady state. An error of 10 kJ/mol changes one eightfold at 300 °C. The shared entropies' error can be tenfold too, and isn't in the spread."}, "known_errors": ["Against measurements on small molecules, ωB97M-V missed three of our five marks. Its reaction enthalpies are off by 7 kJ/mol on average (8%) in 27 cases with no transition metal, which passed, and by 20 (24%) in 14 with one, which missed. Its 16 rates of abstraction are off threefold on average, which passed. Its 12 other rates are off twentyfold, and their changes between like cases by 106%, which missed. The worst are its only two of transition metals: Ti(NMe2)4 with NH3 is ten million times too slow, for no known reason, and Fe(CO)4 with H2, which changes spin, 20,000 times too fast. Its 20 activation energies are off by 7 kJ/mol (42%), which missed. In that order CCSD(T), which lacks that Ti case, is off by 6%, 16%, elevenfold, eightfold and 21%. Four more cases have no calculated rate. Nearly all the rates are of silanes and germanes, and none is of Mo, W, Ru, Rh or Ir, nor of an exchange between centres, a silylation, an addition to an oxo or a transfer of O.", "In 47 random cases with a rate, most of them small, a separate search from other random starts gave one over ten times higher in 1 (2%), by 300,000 times, and over ten times lower in 2.", "DFT refines only the potential's lowest saddle for a stage, unless that fails. "], "molecules": {"SnCl4": {"spin": "singlet", "reacting_bonds": ["Sn–Cl 2.28 Å, order 1.04"], "charges_e": ["Sn +0.56"], "dipole_D": 0.02, "symmetry_number": 12}, "N2H4": {"spin": "singlet", "reacting_bonds": ["H–N 1.02 Å, order 0.99"], "dipole_D": 2.04, "symmetry_number": 2}, "Sn(NH2NH)Cl3": {"spin": "singlet", "reacting_bonds": ["Sn–N 1.99 Å, order 0.99; summed over that group's 2 donor atoms, 1.05"], "charges_e": ["Sn +0.59"], "dipole_D": 3.81, "symmetry_number": 1}, "HCl": {"spin": "singlet", "reacting_bonds": ["H–Cl 1.28 Å, order 0.99"], "dipole_D": 1.26, "symmetry_number": 1}}, "reaction_enthalpy_at_298_K_kJ_mol": {"ωB97M-V": 63.2, "PW6B95-D3(BJ)": 67.7, "PBE0-D3(BJ)": 65.7, "r²SCAN-D4": 63.4, "CCSD(T)": 59.7, "range": "8.0 kJ/mol, 13% of their mean size", "signs": "agree"}, "of_which_zero_point_kJ_mol": -13.0, "reaction_entropy_at_298_K_J_mol_K": 6.3, "ωB97M-V_reaction_free_energy_at_1_bar_kJ_mol": {"100 °C": 61.1, "200 °C": 60.6, "300 °C": 59.9, "400 °C": 59.1}, "paths": [{"whole_spin": "singlet", "tries": 200, "path": "The lowest found. A lower one may exist.", "stages": [{"saddle_between": "the reactants' complex and the products' complex, by descents in DFT", "imaginary_mode_cm-1": "253i", "enthalpy_over_the_free_reactants_at_298_K_kJ_mol": {"ωB97M-V": 52.9, "PW6B95-D3(BJ)": 53.5, "PBE0-D3(BJ)": 40.6, "r²SCAN-D4": 32.7, "CCSD(T)": 51.7, "range": "20.8 kJ/mol, 45% of their mean size", "signs": "agree"}, "of_which_zero_point_kJ_mol": -8.9, "entropy_at_298_K_J_mol_K": -147.8, "parting": ["Sn–Cl 3.12 Å, order 0.24", "H–N 1.48 Å, order 0.22"], "forming": ["Sn–N 2.06 Å, order 0.85; summed over that group's 2 donor atoms, 0.93", "H–Cl 1.42 Å, order 0.72"], "charge_on_the_first_reactants_atoms_e": -0.13, "structure_Å": "Sn 0.00 0.00 0.00; Cl -2.07 -0.65 0.66; Cl 1.49 -1.08 1.40; Cl -1.45 1.06 -2.56; Cl 0.51 2.20 0.26; N 0.67 -0.67 -1.84; H -0.31 0.21 -2.52; H 0.41 -1.63 -2.02; N 2.07 -0.53 -2.07; H 2.25 0.44 -2.30; H 2.60 -0.77 -1.24"}], "lowest_complexes_found": [{"what": "the reactants' complex", "enthalpy_over_the_free_reactants_at_298_K_kJ_mol": {"ωB97M-V": -74.0, "PW6B95-D3(BJ)": -70.4, "PBE0-D3(BJ)": -76.5, "r²SCAN-D4": -83.2, "range": "12.8 kJ/mol, 17% of their mean size", "signs": "agree"}, "entropy_at_298_K_J_mol_K": -152.2, "parting": ["Sn–Cl 2.33 Å, order 0.93", "H–N 1.02 Å, order 0.98"], "forming": ["Sn–N 2.30 Å, order 0.52; summed over that group's 2 donor atoms, 0.55", "H–Cl 2.67 Å, order 0.04"], "charge_on_the_first_reactants_atoms_e": -0.26}]}], "rates": {"°C": [100, 200, 300, 400], "log10_rate_constant_cm3_per_molecule_and_s": {"ωB97M-V": [-21.6, -20.0, -18.9, -18.0], "PW6B95-D3(BJ)": [-21.7, -20.0, -18.9, -18.1], "PBE0-D3(BJ)": [-19.9, -18.6, -17.7, -17.1], "r²SCAN-D4": [-18.9, -17.8, -17.0, -16.5], "CCSD(T)": [-21.5, -19.8, -18.7, -18.0], "range": [2.8, 2.2, 1.9, 1.6]}, "ωB97M-V_log10_chance_per_collision": [-12.3, -10.6, -9.6, -8.8], "ωB97M-V_limited_at_300_°C_by": "a saddle", "ωB97M-V_tunnelling_factor_at_the_highest_saddle": [1.0, 1.0, 1.0, 1.0]}, "run_times": ["search over shapes, conformers and spins, with the learned potential OrbMol-v2, 4 runs (2 to 9 atoms): 10 to 42 s each on 4 vCPUs (AMD EPYC, Intel Xeon).", "ωB97X-D3(BJ) relaxations and vibrations, and single points in four functionals, in PySCF, 2 runs (5 to 9 atoms): 148 to 576 s each on 8 vCPUs (AMD EPYC, Intel Xeon).", "ωB97X-D3(BJ) relaxations and vibrations, and single points in four functionals, in PySCF, 2 runs (2 to 6 atoms): 8 to 35 s each on 4 vCPUs (AMD EPYC).", "search for a reaction's path, with the learned potential OrbMol-v2, 2 runs (11 atoms): 235 to 441 s each on 16 vCPUs (AMD EPYC).", "ωB97X-D3(BJ) saddle search and vibrations, and single points in four functionals, in PySCF (11 atoms): 1,463 s on 8 vCPUs (AMD EPYC).", "ωB97X-D3(BJ) relaxation of a complex, its vibrations, and single points in four functionals, in PySCF (11 atoms): 765 s on 8 vCPUs (AMD EPYC).", "CCSD(T) in a triple-zeta basis, and MP2 in that and a quadruple-zeta one, in PySCF, 2 runs (9 to 11 atoms): 619 to 1,565 s each on 16 vCPUs (AMD EPYC, Intel Xeon).", "CCSD(T) in a triple-zeta basis, and MP2 in that and a quadruple-zeta one, in PySCF (5 atoms): 290 s on 8 vCPUs (AMD EPYC).", "CCSD(T) in a triple-zeta basis, and MP2 in that and a quadruple-zeta one, in PySCF, 2 runs (2 to 6 atoms): 4 to 22 s each on 4 vCPUs (AMD EPYC)."]}